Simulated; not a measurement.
{"formula": "Nb3AsP6O24", "space_group": "R3", "property": "phonon spectrum", "method": {"name": "harmonic phonons by finite displacements in r²SCAN", "program": "The DFT code for the forces and phonopy 4.13 for the interpolation, with our own scripts for the force constants and sums", "known_error": "In our tests of r²SCAN on insulators without moments, the highest optical frequency at Γ, without any longitudinal shift, was typically 1.3% from the measured one (91 crystals) and the entropy at 298 K 1.2% (62), with nine in ten within about 6 and 4%, but one soft polar mode was 30% too low."}, "notes": ["The force constants are from frozen waves at 4 distinct wavevectors, on a superlattice that is at least 17 Å across.", "The LO–TO splitting is from Born charges and ε∞ found by perturbation theory with r²SCAN.", "The sums over the modes are given whether or not the crystal survives to each temperature, and leave out anharmonicity and thermal expansion.", "An instability between the calculated wavevectors could be missed, as could a weak one to a uniform strain.", "The Debye temperature is that of a Debye spectrum with the same mean frequency, and can lie far from the usual one, which rests on the sound waves.", "The dispersion's lines are in the reciprocal axes of the conventional cell, and run from Γ up to the wave that doubles the primitive cell. A point with * is interpolated, which is least sure for the lowest branches, and can make a real mode imaginary. At ζ = 0 the longitudinal modes have their shift for that direction. Only the lowest and the highest modes are listed, and … stands for the rest.", "Wavevectors q are in the reciprocal axes of the conventional cell.", "The remaining notes are on the crystal's structure and ground state.", "The gap in r²SCAN is typically 20 to 30% too narrow, by our tests."], "caution": "Some of these results are doubtful; see the notes after them.", "values": {"has_imaginary_modes": null, "highest_frequency_cm-1": 1248, "optical_frequencies_at_gamma_cm-1": [60, 60, 69, 78, 78, 116, 116, 126, 128, 132, 132, 146, 146, 147, 155, 155, 156, 176, 181, 187, 187, 197, 212, 212, 223, 223, 231, 248, 249, 249, 272, 272, 280, 283, 283, 284, 306, 306, 317, 322, 322, 331, 340, 340, 360, 373, 373, 400, 400, 414, 415, 415, 426, 430, 430, 438, 456, 535, 535, 540, 556, 556, 556, 566, 566, 581, 593, 593, 603, 619, 624, 624, 649, 649, 659, 908, 908, 914, 918, 918, 939, 939, 940, 960, 960, 1035, 1035, 1043, 1052, 1052, 1059, 1059, 1069, 1101, 1160, 1160, 1187, 1200, 1248], "frequencies_at_zone_boundary_cm-1": {"q = (0, 1/2, 1)": [22, 36, 56, 60, 71, 75, 85, 88, 96, 101, 102, 111, 115, 117, 129, 140, 147, 159, 163, 172, 178, 183, 192, 201, 203, 211, 213, 218, 224, 234, 239, 255, 262, 269, 270, 278, 284, 291, 301, 304, 315, 319, 323, 330, 335, 342, 352, 361, 382, 391, 395, 399, 408, 416, 418, 423, 426, 428, 438, 453, 537, 541, 549, 551, 558, 564, 567, 576, 580, 590, 591, 602, 624, 627, 639, 645, 646, 653, 905, 908, 914, 917, 936, 940, 945, 951, 958, 1026, 1031, 1036, 1047, 1051, 1059, 1059, 1064, 1081, 1122, 1145, 1191, 1211, 1217, 1247], "q = (0, 0, 3/2)": [44, 44, 68, 72, 72, 79, 87, 87, 98, 98, 102, 123, 130, 130, 146, 154, 154, 165, 169, 169, 173, 184, 198, 198, 209, 209, 217, 217, 218, 221, 245, 245, 254, 254, 260, 274, 280, 280, 307, 307, 308, 319, 321, 321, 339, 339, 374, 386, 386, 391, 391, 407, 413, 413, 419, 426, 426, 428, 434, 471, 540, 545, 545, 551, 551, 557, 578, 578, 585, 587, 587, 600, 631, 631, 636, 642, 642, 654, 908, 908, 916, 916, 937, 940, 940, 960, 960, 990, 1036, 1036, 1052, 1052, 1058, 1058, 1061, 1093, 1158, 1160, 1160, 1205, 1217, 1247], "q = (1/2, 0, 1/2)": [47, 54, 54, 62, 67, 71, 82, 96, 97, 105, 111, 116, 118, 130, 134, 147, 157, 163, 168, 178, 181, 188, 192, 205, 206, 212, 216, 218, 226, 234, 239, 244, 248, 249, 263, 273, 278, 286, 296, 302, 313, 316, 333, 335, 340, 347, 356, 372, 386, 391, 398, 402, 412, 416, 419, 420, 428, 431, 435, 457, 535, 540, 542, 552, 562, 570, 576, 578, 583, 585, 590, 602, 624, 629, 631, 643, 646, 654, 908, 908, 916, 917, 934, 937, 944, 951, 959, 1019, 1032, 1039, 1049, 1053, 1059, 1061, 1066, 1084, 1129, 1141, 1192, 1204, 1222, 1247]}, "dispersion_cm-1": {"(ζ, 0, 0)": {"ζ = 0": [0, 0, 0, 60, 64, 69, 78, 88, 116, 117, 126, 128, 132, 132, 146, 147, 147, "…", 1160, 1187, 1200, 1221, 1248], "ζ = 3/4*": [32, 47, 56, 62, 65, 79, 84, 89, 99, 109, 114, 117, 123, 131, 137, "…", 1150, 1184, 1203, 1222, 1247], "ζ = 3/2": [22, 36, 56, 60, 71, 75, 85, 88, 96, 101, 102, 111, 115, 117, 129, "…", 1145, 1191, 1211, 1217, 1247]}, "(ζ, ζ, 0)": {"ζ = 0": [0, 0, 0, 60, 64, 69, 78, 88, 116, 117, 126, 128, 132, 132, 146, 147, 147, "…", 1160, 1187, 1200, 1221, 1248], "ζ = 1/3*": [33, 48, 53, 65, 73, 76, 81, 90, 95, 101, 104, 113, 118, 124, 136, "…", 1138, 1192, 1209, 1219, 1247], "ζ = 1/2": [22, 36, 56, 60, 71, 75, 85, 88, 96, 101, 102, 111, 115, 117, 129, "…", 1145, 1191, 1211, 1217, 1247]}, "(0, 0, ζ)": {"ζ = 0": [0, 0, 0, 60, 60, 75, 78, 78, 116, 116, 126, 130, 132, 132, 146, 146, 147, 155, 155, 157, 176, 184, 187, 187, "…", 1160, 1160, 1161, 1190, 1226, 1248], "ζ = 3/4*": [38, 40, 43, 49, 57, 77, 78, 90, 106, 117, 120, 127, 132, 132, 144, "…", 1160, 1160, 1196, 1223, 1248], "ζ = 3/2": [44, 44, 68, 72, 72, 79, 87, 87, 98, 98, 102, 123, 130, 130, 146, 154, 154, 165, 169, 169, 173, 184, "…", 1158, 1160, 1160, 1205, 1217, 1247]}}, "density_of_states": {"bin_width_cm-1": 100, "percent_of_modes": [9, 14, 15, 12, 9, 11, 7, 0, 0, 9, 9, 3, 3]}, "mean_frequency_cm-1": 492, "mean_frequency_by_element_cm-1": {"Nb": 267, "As": 162, "P": 639, "O": 497}, "debye_temperature_of_the_mean_frequency_K": 944, "widest_gap_cm-1": 244, "branch_groups": [{"branches": 59, "range_cm-1": [0, 443], "kinetic_energy_percent": {"O": 73, "Nb": 13}}, {"branches": 1, "range_cm-1": [453, 471], "kinetic_energy_percent": {"O": 88}}, {"branches": 11, "range_cm-1": [534, 594], "kinetic_energy_percent": {"O": 60, "P": 35}}, {"branches": 1, "range_cm-1": [600, 604], "kinetic_energy_percent": {"O": 52, "P": 39}}, {"branches": 6, "range_cm-1": [619, 660], "kinetic_energy_percent": {"O": 60, "P": 34}}, {"branches": 4, "range_cm-1": [904, 919], "kinetic_energy_percent": {"O": 65, "P": 34}}, {"branches": 5, "range_cm-1": [934, 962], "kinetic_energy_percent": {"O": 67, "P": 33}}, {"branches": 8, "range_cm-1": [990, 1069], "kinetic_energy_percent": {"O": 83, "P": 17}}, {"branches": 1, "range_cm-1": [1081, 1101], "kinetic_energy_percent": {"O": 81, "P": 18}}, {"branches": 4, "range_cm-1": [1108, 1211], "kinetic_energy_percent": {"O": 68, "P": 32}}, {"branches": 1, "range_cm-1": [1217, 1226], "kinetic_energy_percent": {"O": 65, "P": 34}}, {"branches": 1, "range_cm-1": [1246, 1248], "kinetic_energy_percent": {"O": 61, "P": 39}}], "zero_point_energy_meV_per_atom": 91.5, "vibrational_free_energy_meV_per_atom": {"50 K": 91, "100 K": 90, "200 K": 81, "298 K": 67, "600 K": -9, "1000 K": -161}, "vibrational_entropy_J_per_K_mol_atoms": {"50 K": 1.6, "100 K": 4.7, "200 K": 11.3, "298 K": 17.1, "600 K": 30.4, "1000 K": 42.0}, "isochoric_heat_capacity_J_per_K_mol_atoms": {"50 K": 2.8, "100 K": 6.7, "200 K": 12.5, "298 K": 16.2, "600 K": 21.5, "1000 K": 23.5}, "isochoric_specific_heat_at_298_K_J_per_g_K": 0.596, "mean_on_site_force_constant_N_per_m": {"Nb": 559, "As": 180, "P": 971, "O": 345}, "rms_displacement_along_one_axis_at_298_K_Å": null, "rms_displacement_along_one_axis_at_0_K_Å": null, "rms_displacement_by_axis_at_298_K_Å": null}, "structure": {"cell": {"a": 8.66, "c": 22.363}, "sites": [["Nb", "3a", 0, 0, 0], ["Nb", "3a", 0, 0, 0.2161], ["Nb", "3a", 0, 0, 0.4956], ["As", "3a", 0, 0, 0.7098], ["P", "9b", 0.0089, 0.7293, 0.1059], ["P", "9b", 0.0543, 0.3866, 0.2735], ["O", "9b", 0.0207, 0.1952, 0.5493], ["O", "9b", 0.02, 0.8307, 0.1639], ["O", "9b", 0.069, 0.8625, 0.053], ["O", "9b", 0.0799, 0.8396, 0.7645], ["O", "9b", 0.1456, 0.4718, 0.9299], ["O", "9b", 0.1565, 0.6788, 0.113], ["O", "9b", 0.1797, 0.4495, 0.6199], ["O", "9b", 0.1858, 0.4516, 0.3247]], "relaxed_in": "r²SCAN", "starting_structure": "a guess, made by putting other elements into another crystal's structure, and relaxing or resizing it with learned potentials"}, "ground_state": {"method": "r²SCAN", "program": "dft", "energy_above_hull_meV_per_atom": 0, "magnetic_order": "none"}, "notes_on_the_results": {"notes": ["The optical frequencies at Γ are without the shift of the longitudinal modes, which takes none above the highest.", "The zone's boundary is listed only where a wave doubles the cell. The softest mode there has 61% of its kinetic energy on O, 18% on Nb and 12% on P, and moves the atoms mostly perpendicular to c. O moves furthest.", "A mode at Γ or on the zone's boundary is too soft, beside the calculation's noise, to be sure of its frequency or that it's real, so the displacements are unsettled and may be far off, and the sums at 50 to 200 K are less sure than the rest."]}, "run_times": {"this_property": ["r²SCAN single point, 307 runs: from 12 s (34 atoms, 4×4×4 k-mesh) to 2.0 min (68 atoms, 32 k-points) on 16 vCPUs, summing to 4.4 h.", "r²SCAN DFPT permittivity and Born charges with their ground state (34 atoms, 50 k-points, further k-points of its own for the field's response): 24 s on 16 vCPUs (AMD EPYC).", "phonopy, phonon spectrum and thermal properties from given force constants (34 atoms): 17 s on 4 vCPUs (AMD EPYC).", "phonopy, phonon density of states from given force constants (34 atoms): 8 s on 4 vCPUs (AMD EPYC).", "phonopy, phonon dispersion from given force constants (34 atoms): 2 s on 4 vCPUs (AMD EPYC).", "Together these used 70 vCPU-hours."]}}